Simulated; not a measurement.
{"formula": "Ba2Sr3As4", "space_group": "P2_1/c", "property": "effective masses", "method": {"name": "r²SCAN+rVV10 without spin–orbit coupling or phonons, as the bare bands' conductivity masses, averaged over each edge's carriers at 300 K", "program": "The DFT code and BoltzTraP2 26.3.1", "known_error": "In our tests against HSE06 with spin–orbit coupling, r²SCAN's mean masses were 8% off for the electrons of 12 semiconductors and 13% off for the holes of nine, which were mostly too light."}, "notes": ["A carrier's mass is the harmonic mean over directions.", "The distance to the next band is the least at one k-point, among the states within 0.1 eV of the edge.", "Coordinates of k are in the reciprocal axes of the conventional cell."], "caution": "The crystal's structure or ground state is in some doubt; see the notes after the results.", "values": {"electron_mass_mₑ": 0.99, "electron_masses_by_direction_mₑ": {"along b": 0.58, "at 12° from c": 0.96, "at 12° from the normal to the bc plane": 3.7}, "electron_density_of_states_mass_mₑ": 2.8, "effective_density_of_conduction_states_at_300_K_per_cm3": 1.2e+20, "conduction_bottom_at": "near k = (0, 0.44, 0)", "distance_to_the_next_conduction_band_eV": 0.0, "hole_mass_mₑ": 1.8, "hole_masses_by_direction_mₑ": {"at 28° from a": 1.2, "along b": 2.2, "at 28° from the normal to the ab plane": 2.3}, "hole_density_of_states_mass_mₑ": 3.0, "effective_density_of_valence_states_at_300_K_per_cm3": 1.3e+20, "valence_top_at": "near k = (0, 0, 0.38)", "distance_to_the_next_valence_band_eV": 0.0}, "structure": {"cell": {"a": 8.911, "b": 8.352, "c": 8.284, "beta": 114.13}, "sites": [["Ba", "4e", 0.3058, 0.1785, 0.4529], ["Sr", "2a", 0, 0, 0], ["Sr", "4e", 0.2854, 0.6516, 0.288], ["As", "4e", 0.003, 0.1085, 0.6097], ["As", "4e", 0.3954, 0.5349, 0.6785]], "relaxed_in": "r²SCAN+rVV10", "starting_structure": "a guess, made by putting other elements into another crystal's structure, and relaxing or resizing it with learned potentials"}, "ground_state": {"method": "r²SCAN+rVV10", "program": "dft", "energy_above_hull_meV_per_atom": 0, "magnetic_order": "none"}, "notes_on_the_results": {"notes": ["The remaining notes are on the crystal's structure and ground state.", "At its size, the gap in r²SCAN+rVV10 is typically 20 to 40% too narrow, by our tests, and can be under half the real one."]}, "run_times": {"this_property": ["r²SCAN+rVV10 single point with band energies, 7 runs (18 atoms, 40 k-points): from 10 s (bands at 1 k-point) to 2.1 min (bands at 320 k-points) on 16 vCPUs, summing to 7.7 min.", "BoltzTraP2, band interpolation and Boltzmann transport (18 atoms, 7 bands, 729 irreducible k-points): 19 s on 4 vCPUs (AMD EPYC).", "Together these used 2.1 vCPU-hours."]}}